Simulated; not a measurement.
{"material": "I4/mmm TiGa₃(001) on Cmc2₁ K₂Se₃(010)", "family": "metals on semiconductors and insulators", "design": {"substrate": "K2Se3", "film": "TiGa3", "fit": 1}, "method": "One abrupt interface between two stoichiometric slabs in vacuum, at 0 K, with the film strained to the substrate. Indices are on the axes of each space group's standard setting. Each crystal was relaxed beforehand in r²SCAN+rVV10 in VASP. The learned potential PET-MAD ranked its faces and endings, and with D3 chose the arrangement, and but for magnetic metals and some other magnets set the film's thinning and inner displacements and each slab's far face, which DFT holds as they are. r²SCAN+rVV10 in our DFT code (PAW, 480 eV, dipole correction) relaxed up to 6 Å on each side of the interface, and the same atoms of each slab alone, for up to three pairs of endings. The values are those of the pair with the highest work of separation less the cost of its two cuts, which is the potential's less what the bare slabs gain in DFT. Band edges are those of the unstrained bulk crystals in HSE06, plus any spin–orbit shift from r²SCAN in VASP, lined up by the atoms' potentials in each slab's middle, and followed to the interface along any field there.", "check_against_measurements": {"summary": "The barriers were compared with published measurements on 249 pairs, whatever face was measured and with a pair's two barriers related by its measured gap, and were 0.45 eV off for electrons and 0.53 for holes (root mean square), with the largest misses on wide gaps. Their differences between two substrates under one metal beat predicting none, though for electrons only narrowly without the gaps of over 5 eV, but those between two metals on one substrate didn't: they were 0.44 eV off against 0.38, though 70% of those measured at 0.2 eV or more had the right sign. The works were compared with those of 62 pairs, mostly from liquid drops on ceramics or glass and then raised by 28% (the median by which the solid metals' calculated surface energies exceed their liquids' measured surface tensions), and were 0.76 J/m² too high on average, most of all on nitrides, SiC and diamond, and their differences were worse than predicting none (1.04 against 0.54 J/m²). The dipole is unchecked. Where two metals' barriers were calculated to differ by 0.65 eV or more, the measured difference was typically a third of that, so a ranking of metals is the calculation's, and may not hold in real contacts. The 25 electron barriers that were calculated at 0.6 eV or less, with 1.5 eV or more for holes, were 0.5 eV too low on average. About a fifth of the library was added after this comparison: most of its magnets, ordered alloys and semimetals, every crystal of over 24 atoms, and those with Pr, Nd or a noble gas. Eleven electron barriers with those metals, seven of them Cr's, were then 0.77 eV off, or 0.43 without Cr on BN, which was 2.2 eV too low. Three more were stopped unfinished.", "properties": {"electron barrier": {"bar": "missed, with an error in a change of substrate of 0.63 eV, against a bar of 0.40 and 1.31 for predicting no change", "least_change_taken_as_resolved": "0.65 eV"}, "hole barrier": {"bar": "missed, with an error in a change of substrate of 0.80 eV, against a bar of 0.40 and 1.71 for predicting no change", "least_change_taken_as_resolved": "0.8 eV"}}, "failed": {"a barrier's change between two metals on one substrate": "an error of 0.44 eV, against a bar of 0.40 and 0.38 for predicting no change", "work of separation": "an error in a change of 1.04 J/m², against a bar of 0.45 and 0.54 for predicting no change"}}, "known_limit": "Against measurements of liquid metals on crystals with a gap, this method's works of separation did worse than predicting no change. They are those of ideal, clean faces, and can be many times the measured ones, above all on diamond, SiC and nitrides.", "warnings": ["Nothing tests how far the two crystals would react in time, or whether this interface could be grown. Other faces, endings or oxygen contents can give very different values."], "caution": "Some of these results are doubtful; see the notes after them.", "substrate": {"formula": "K2Se3", "space_group": "Cmc2_1", "lattice_lengths_A": [7.626, 10.361, 7.578], "face": "(010)", "cells_in_the_ending": 1, "outer_planes_before_relaxing": "Se, Se₂ at 0.5 Å, K₂ at 1.2 Å", "on_the_relaxed_bare_face": "each element's outermost atom lies at a depth of 0.0 Å for Se and 1.1 Å for K", "hse06_gap_eV": 1.48, "r2scan_rvv10_gap_without_spin_orbit_coupling_eV": 0.92, "spin_orbit_coupling_included": true, "bare_ionisation_energy_eV": 5.33, "bare_electron_affinity_eV": 3.85}, "film": {"formula": "TiGa3", "space_group": "I4/mmm", "lattice_lengths_A": [3.751, 3.751, 8.709], "face": "(001)", "cells_in_the_ending": 1, "outer_planes_before_relaxing": "TiGa, Ga₂ at 2.2 Å", "on_the_relaxed_bare_face": "each element's outermost atom lies at a depth of 0.0 Å for Ga and 0.4 Å for Ti", "note": "The lattice lengths are the unstrained crystal's, and the bare levels the strained film's.", "bare_work_function_eV": 4.27}, "fit": "4 cells of TiGa₃(001) on 1 of K₂Se₃(010), with [010] along [001], in 57.8 Å² and 98 atoms; the film is strained by +1.7% and +1.0% in the plane and −0.7% along its normal", "values": {"electron_barrier_eV": 0.19, "hole_barrier_eV": 1.29, "work_of_separation_J_per_m2": 1.91, "shortest_distance_across_A": 2.41, "interface_dipole_eV": 0.24}, "standard_errors": {"electron_barrier_eV": 0.2, "hole_barrier_eV": 0.2, "interface_dipole_eV": 0.2}, "definitions": {"electron_barrier_eV": "The substrate's conduction edge less the Fermi level.", "hole_barrier_eV": "The Fermi level less the substrate's valence edge.", "work_of_separation_J_per_m2": "The energy to part the interface into two relaxed slabs, with the film still strained.", "shortest_distance_across_A": "The shortest distance between an atom of the substrate and one of the film.", "interface_dipole_eV": "How far joining raises the film's levels against the substrate's, from where a common vacuum level puts them.", "standard_errors": "Rough allowances for tied endings, a field in a slab, charge in r²SCAN's bands or a semimetal's gap on the k-mesh. They aren't statistical, and leave out the method's own error."}, "search": ["the learned potential PET-MAD, with D3's dispersion, relaxed 32 placings of 4 pairs of endings, and has a work of separation of 2.20 J/m² for this one", "K₂Se₃ ends, before relaxing and in one cell of its face, in Se, Se₂ at 0.5 Å, K₂ at 1.2 Å", "TiGa₃ ends, before relaxing and in one cell of its face, in TiGa, Ga₂ at 2.2 Å"], "other_endings": ["in the same DFT with TiGa₃ ending in Ga₂, TiGa at 2.2 Å, which ranks 0.50 J/m² behind: electron barrier 0.14 eV, hole barrier 1.34 eV, dipole +0.54 eV and work of separation 1.45 J/m², with a bare work function of 4.53 eV for TiGa₃ and Ga–Se nearest across (its joined cell's furthest atom, of Se, moved 1.78 Å; less sure, for charge in r²SCAN's own bands, states deep in a bare slab's gap, a rearranged joined cell and the start of a reaction or of mixing)", "in the same DFT with K₂Se₃ ending in K₂, Se₂ at 0.8 Å, Se at 1.3 Å, Se at 2.1 Å, which ranks 0.69 J/m² behind: electron barrier 0.76 eV, hole barrier 0.73 eV, dipole +1.18 eV and work of separation 1.17 J/m², with a bare ionisation energy of 3.82 eV for K₂Se₃ and Ti–Se nearest across (its joined cell's furthest atom, of Se, moved 2.19 Å; less sure, for a rearranged joined cell and the start of a reaction or of mixing)"], "bonding": "shortest distance across 2.41 Å (Ti–Se, the film's atom first); contacts within 1.17 times their covalent radii and 0.7 Å of both atoms' shortest: Ti–Se 10.4 per nm² at 2.41–2.88 Å, Ga–Se 3.5 per nm² at 2.60–2.62 Å, Ti–K 1.7 per nm² at 3.63 Å", "structure": {"cell_A": [[7.578, 0.0, 0.0], [0.0, 7.626, 0.0], [0.0, 0.0, 51.2]], "symbols": "Se Se Se K K K K Se Se Se Se Se Se K K K K Se Se Se Se Se Se K K K K Se Se Se Se Se Se K K K K Se Se Se Se Se Se K K K K Se Se Se Ga Ga Ti Ga Ga Ga Ti Ga Ga Ga Ti Ga Ga Ga Ti Ga Ga Ga Ti Ga Ga Ga Ti Ga Ga Ga Ti Ga Ga Ga Ti Ga Ga Ga Ti Ga Ga Ga Ti Ga Ga Ga Ti Ga Ga Ga Ti Ga", "substrate_atoms": 50, "positions_from_the_learned_potential_A": [[5.35, 3.83, 6.8], [6.55, 5.75, 7.46], [6.53, 1.88, 7.44], [1.6, 3.81, 7.85], [4.04, 7.63, 8.24], [0.03, 0.01, 10.01], [5.51, 3.81, 10.05], [2.67, 1.94, 10.58], [2.66, 5.69, 10.58], [1.28, 3.81, 11.13], [5.04, 0.0, 12.01], [6.44, 1.87, 12.54], [6.44, 5.76, 12.54], [1.68, 7.63, 13.16], [3.81, 3.81, 13.33], [0.02, 3.81, 15.05], [5.47, 0.0, 15.22], [2.66, 5.76, 15.84], [2.66, 1.87, 15.84], [1.25, 0.0, 16.37], [5.04, 3.81, 17.19], [6.44, 5.68, 17.72], [6.44, 1.95, 17.72], [1.68, 3.81, 18.34], [3.81, 0.0, 18.51], [0.02, 7.63, 20.23], [5.47, 3.81, 20.4], [2.66, 1.95, 21.02], [2.66, 5.68, 21.02], [1.25, 3.81, 21.55], [5.04, 0.0, 22.37], [6.44, 1.87, 22.9], [6.44, 5.76, 22.9], [1.68, 7.63, 23.52], [3.81, 3.81, 23.69], [0.02, 3.81, 25.41], [5.47, 0.0, 25.58], [2.66, 5.76, 26.2], [2.66, 1.87, 26.2], [1.26, 0.0, 26.79], [4.99, 3.82, 27.39], [6.4, 5.68, 28.04], [6.39, 1.95, 28.02], [1.62, 3.82, 28.71], [3.88, 7.61, 28.81], [0.29, 0.04, 30.31], [5.14, 3.79, 30.44], [2.97, 1.74, 31.65], [2.95, 5.8, 31.64], [0.33, 3.74, 31.74], [6.58, 1.87, 44.4], [4.69, 7.59, 44.4], [6.58, 7.58, 42.19], [4.69, 1.86, 42.28], [4.69, 7.58, 40.1], [6.58, 1.87, 40.1], [4.67, 1.87, 37.95], [6.58, 7.58, 38.02], [6.56, 1.85, 35.89], [4.67, 7.58, 35.82], [2.62, 3.76, 33.44], [4.76, 1.88, 33.53], [2.79, 1.87, 44.4], [0.9, 7.59, 44.4], [2.79, 7.58, 42.19], [0.9, 1.86, 42.28], [0.9, 7.58, 40.1], [2.79, 1.87, 40.1], [0.92, 1.86, 37.95], [2.81, 7.58, 37.97], [2.84, 1.87, 35.75], [0.92, 7.58, 35.9], [6.63, 3.77, 33.77], [0.8, 1.74, 33.82], [6.58, 5.68, 44.4], [4.69, 3.77, 44.4], [6.58, 3.77, 42.19], [4.69, 5.67, 42.28], [4.69, 3.77, 40.1], [6.58, 5.68, 40.1], [4.67, 5.66, 37.95], [6.59, 3.77, 37.98], [6.55, 5.68, 35.89], [4.69, 3.76, 35.8], [2.78, 7.57, 33.55], [4.75, 5.64, 33.55], [2.79, 5.68, 44.4], [0.9, 3.77, 44.4], [2.79, 3.77, 42.19], [0.9, 5.67, 42.28], [0.9, 3.77, 40.1], [2.79, 5.68, 40.1], [0.92, 5.67, 37.94], [2.8, 3.77, 37.98], [2.84, 5.66, 35.76], [0.93, 3.76, 35.83], [6.54, 7.57, 33.9], [0.8, 5.79, 33.84]], "relaxed_positions_A": [[5.35, 3.83, 6.8], [6.55, 5.75, 7.46], [6.53, 1.88, 7.44], [1.6, 3.81, 7.85], [4.04, 7.63, 8.24], [0.03, 0.01, 10.01], [5.51, 3.81, 10.05], [2.67, 1.94, 10.58], [2.66, 5.69, 10.58], [1.28, 3.81, 11.13], [5.04, 0.0, 12.01], [6.44, 1.87, 12.54], [6.44, 5.76, 12.54], [1.68, 7.63, 13.16], [3.81, 3.81, 13.33], [0.02, 3.81, 15.05], [5.47, 0.0, 15.22], [2.66, 5.76, 15.84], [2.66, 1.87, 15.84], [1.25, 0.0, 16.37], [5.04, 3.81, 17.19], [6.44, 5.68, 17.72], [6.44, 1.95, 17.72], [1.68, 3.81, 18.34], [3.81, 0.0, 18.51], [0.02, 7.63, 20.23], [5.47, 3.81, 20.4], [2.66, 1.95, 21.02], [2.66, 5.68, 21.02], [1.25, 3.81, 21.55], [5.04, 0.0, 22.37], [6.44, 1.87, 22.9], [6.44, 5.76, 22.9], [1.68, 7.63, 23.52], [3.81, 3.81, 23.69], [0.02, 3.81, 25.41], [5.47, 0.0, 25.58], [2.66, 5.76, 26.2], [2.66, 1.87, 26.2], [1.24, -0.0, 26.75], [5.02, 3.81, 27.41], [6.44, 5.68, 28.01], [6.43, 1.94, 28.01], [1.65, 3.81, 28.77], [3.86, 7.61, 28.86], [0.19, 0.01, 30.51], [5.17, 3.79, 30.47], [2.98, 1.76, 31.6], [2.96, 5.79, 31.59], [0.37, 3.76, 31.72], [6.57, 1.87, 44.47], [4.67, 7.59, 44.48], [6.57, 7.58, 42.27], [4.68, 1.86, 42.36], [4.68, 7.58, 40.18], [6.57, 1.86, 40.18], [4.67, 1.87, 38.0], [6.57, 7.58, 38.05], [6.57, 1.85, 35.87], [4.66, 7.58, 35.82], [2.68, 3.77, 33.44], [4.74, 1.91, 33.51], [2.78, 1.87, 44.47], [0.89, 7.59, 44.48], [2.78, 7.58, 42.27], [0.89, 1.86, 42.36], [0.89, 7.58, 40.18], [2.78, 1.86, 40.18], [0.9, 1.86, 38.0], [2.8, 7.58, 37.96], [2.82, 1.87, 35.72], [0.88, 7.58, 35.9], [6.62, 3.77, 33.73], [0.82, 1.74, 33.72], [6.57, 5.68, 44.47], [4.67, 3.77, 44.48], [6.57, 3.76, 42.27], [4.68, 5.67, 42.36], [4.68, 3.77, 40.18], [6.57, 5.68, 40.18], [4.66, 5.67, 38.0], [6.57, 3.77, 38.0], [6.57, 5.68, 35.87], [4.67, 3.77, 35.81], [2.82, 7.58, 33.5], [4.73, 5.62, 33.51], [2.78, 5.68, 44.47], [0.89, 3.77, 44.48], [2.78, 3.76, 42.27], [0.89, 5.67, 42.36], [0.89, 3.77, 40.18], [2.78, 5.68, 40.18], [0.9, 5.67, 38.0], [2.78, 3.77, 37.95], [2.82, 5.67, 35.72], [0.9, 3.77, 35.8], [6.5, 7.58, 33.91], [0.82, 5.8, 33.71]], "largest_force_eV_per_A": 0.032}, "notes_on_the_results": {"warnings": ["Alone, the slab of K₂Se₃ has states deep in its gap, as a face that isn't fully reconstructed does. Its bare levels, the dipole and the work may therefore be far from a real surface's, and so may the line-up where the crystals hardly bond.", "The Fermi level has reached r²SCAN's own conduction band, whose carriers hold it back, so the barriers are less sure. The edges are read just behind the relaxed atoms.", "The crystals have begun to react or mix, and the values include that. These atoms have lost at least half of their shortest bonds to their own crystal, and are bonded to the other: 2 Se of K₂Se₃ (from Se to Ga) and 1 Se of K₂Se₃ (from Se to Ti)."]}, "run_times": ["structure search with the learned potential PET-MAD and D3 (98 atoms): 295 s on 16 vCPUs (AMD EPYC).", "r²SCAN+rVV10 potentials and edges of a bulk crystal in our DFT code (10 atoms): 14 s on 16 vCPUs (AMD EPYC).", "HSE06 band edges of a bulk crystal in our DFT code (10 atoms): 18 s on 16 vCPUs (AMD EPYC).", "r²SCAN+rVV10 relaxation of a slab in our DFT code, 7 runs (48 to 98 atoms): 44 to 531 s each on 16 vCPUs (AMD EPYC, Intel Xeon).", "r²SCAN+rVV10 single point of a slab in our DFT code, 7 runs (48 to 98 atoms): 40 to 506 s each on 16 vCPUs (AMD EPYC, Intel Xeon)."]}